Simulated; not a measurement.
{"material": "R-3m KBiS₂(10-11) on P-3m1 HfS₂(0001)", "family": "junctions of semiconductors and insulators", "design": {"substrate": "HfS2", "film": "KBiS2", "fit": 1}, "method": "One abrupt interface between two stoichiometric slabs in vacuum, at 0 K, with the film strained to the substrate. Indices are on the axes of each space group's standard setting. Each crystal was relaxed beforehand in r²SCAN+rVV10 in VASP. The learned potential PET-MAD ranked its faces and endings, and with D3 chose the arrangement, and but for magnetic metals and some other magnets set the film's thinning and inner displacements and each slab's far face, which DFT holds as they are. r²SCAN+rVV10 in our DFT code (PAW, 480 eV, dipole correction) relaxed up to 6 Å on each side of the interface, and the same atoms of each slab alone, for up to three pairs of endings. The values are those of the pair with the highest work of separation less the cost of its two cuts, which is the potential's less what the bare slabs gain in DFT. Band edges are those of the unstrained bulk crystals in HSE06, plus any spin–orbit shift, lined up by the atoms' potentials in each slab's middle, and followed to the interface along any field there. The spin–orbit shifts of KBiS₂ are HSE06's own, on that build. They're how far the whole zone's edges move, against the mean potential, when the coupling is turned on. The spin–orbit shifts of HfS₂ are from r²SCAN in VASP.", "check_against_measurements": {"summary": "The valence offsets were compared with published measurements on 103 pairs, whatever face was measured, and the conduction offsets on 40, many of them derived from measured gaps. They were 0.91 and 0.93 eV off (root mean square). Half of the valence offsets were within 0.38 eV, but 19 missed by over 1 eV, and the worst by 3.9 eV. Sorted afterwards, those with a face that is said to be made neutral by a partly filled plane, or with a warning of a field, did no better than predicting no change, and those with a gap of over 6 eV were about 1.2 eV off. The work and the dipole are unchecked. About a fifth of the library was added after this comparison: most of its magnets, ordered alloys and semimetals, every crystal of over 24 atoms, and those with Pr, Nd or a noble gas.", "properties": {"valence offset": {"bar": "missed, with a mean error in a change of 0.92 eV, against a bar of 0.35 and 1.76 for predicting no change", "least_change_taken_as_resolved": "0.95 eV"}, "conduction offset": {"bar": "missed, with a mean error in a change of 0.70 eV, against a bar of 0.35 and 1.42 for predicting no change", "least_change_taken_as_resolved": "0.95 eV"}}}, "known_limit": "Our DFT code often warns that a k-mesh, which is shifted off Γ, lacks the crystal's symmetry. For 107 bulk crystals with that warning, the HSE06 gaps were within 0.1 eV of VASP's. Its effect on the slabs is untested.", "warnings": ["Nothing tests how far the two crystals would react in time, or whether this interface could be grown. Other faces, endings or oxygen contents can give very different values."], "caution": "Some of these results are doubtful; see the notes after them.", "substrate": {"formula": "HfS2", "space_group": "P-3m1", "lattice_lengths_A": [3.63, 3.63, 5.885], "face": "(0001)", "cells_in_the_ending": 1, "outer_planes_before_relaxing": "S, Hf at 1.4 Å, S at 2.9 Å", "on_the_relaxed_bare_face": "each element's outermost atom lies at a depth of 0.0 Å for S and 1.4 Å for Hf", "hse06_gap_eV": 1.85, "r2scan_rvv10_gap_without_spin_orbit_coupling_eV": 1.33, "spin_orbit_coupling_included": true, "bare_ionisation_energy_eV": 6.81, "bare_electron_affinity_eV": 4.96}, "film": {"formula": "KBiS2", "space_group": "R-3m", "lattice_lengths_A": [4.108, 4.108, 22.064], "face": "(10-11)", "cells_in_the_ending": 2, "outer_planes_before_relaxing": "Bi, S₂ at 0.9 Å, K₂ at 1.8 Å, S₂ at 2.6 Å", "on_the_relaxed_bare_face": "each element's outermost atom lies at a depth of 0.0 Å for Bi, 0.6 Å for S and 1.2 Å for K", "note": "The lattice lengths are the unstrained crystal's, and the bare levels the strained film's.", "hse06_gap_eV": 1.55, "r2scan_rvv10_gap_without_spin_orbit_coupling_eV": 1.78, "spin_orbit_coupling_included": true, "bare_ionisation_energy_eV": 5.03, "bare_electron_affinity_eV": 3.48}, "fit": "4 cells of KBiS₂(10-11) on 11 of HfS₂(0001), with [2-31-1] along [5-4-10], in 125.5 Å² and 228 atoms; the film is strained by +3.3% and −0.7% in the plane and −0.5% along its normal", "values": {"valence_offset_eV": 1.18, "conduction_offset_eV": 0.88, "work_of_separation_J_per_m2": 0.19, "shortest_distance_across_A": 3.12, "interface_dipole_eV": -0.6, "alignment": "staggered (type II), with the lower conduction edge in HfS₂ and the higher valence edge in KBiS₂"}, "standard_errors": {}, "definitions": {"valence_offset_eV": "The film's valence edge less the substrate's.", "conduction_offset_eV": "The film's conduction edge less the substrate's.", "work_of_separation_J_per_m2": "The energy to part the interface into two relaxed slabs, with the film still strained.", "shortest_distance_across_A": "The shortest distance between an atom of the substrate and one of the film.", "interface_dipole_eV": "How far joining raises the film's levels against the substrate's, from where a common vacuum level puts them."}, "search": ["the learned potential PET-MAD, with D3's dispersion, relaxed 32 placings, and has a work of separation of 0.39 J/m² for this one", "HfS₂ ends, before relaxing and in one cell of its face, in S, Hf at 1.4 Å, S at 2.9 Å", "KBiS₂(10-11) is made neutral by a partly filled outer plane, and ends, before relaxing and in 2 cells of its face, in Bi, S₂ at 0.9 Å, K₂ at 1.8 Å, S₂ at 2.6 Å"], "other_endings": [], "bonding": "shortest distance across 3.12 Å (Bi–S, the film's atom first); contacts within 1.17 times their covalent radii and 0.7 Å of both atoms' shortest: K–S 1.6 per nm² at 3.53–3.55 Å", "structure": {"cell_A": [[-1.815, 9.431, 0.0], [-12.704, -3.144, 0.0], [0.0, 0.0, 57.6]], "symbols": "S Hf S S Hf S S Hf S S Hf S S Hf S S Hf S S Hf S S Hf S S Hf S S Hf S S Hf S S Hf S S Hf S S Hf S S Hf S S Hf S S Hf S S Hf S S Hf S S Hf S S Hf S S Hf S S Hf S S Hf S S Hf S S Hf S S Hf S S Hf S S Hf S S Hf S S Hf S S Hf S S Hf S S Hf S S Hf S S Hf S S Hf S S Hf S S Hf S S Hf S S Hf S S Hf S S Hf S S Hf S Bi S S K K S S Bi Bi S S K K S S Bi Bi S S K K S S Bi Bi S S K K S S Bi Bi S S K K S S Bi Bi S S K K S S Bi Bi S S K K S S Bi Bi S S K K S S Bi Bi S S K K S S Bi Bi S S K K S S Bi Bi S S K K S S Bi Bi S S K K S S Bi", "substrate_atoms": 132, "positions_from_the_learned_potential_A": [[-9.08, 1.04, 7.11], [-10.89, -0.01, 8.55], [-10.89, 2.09, 9.98], [-9.07, 1.05, 12.99], [-10.89, 0.0, 14.43], [-10.89, 2.1, 15.86], [-9.07, 1.05, 18.88], [-10.89, 0.0, 20.31], [-10.89, 2.1, 21.75], [-9.08, 1.01, 24.72], [-10.9, 0.01, 26.18], [-10.87, 2.12, 27.6], [-10.89, 4.18, 7.11], [-12.71, 3.13, 8.55], [-12.71, 5.23, 9.98], [-10.89, 4.19, 12.99], [-12.7, 3.14, 14.43], [-12.7, 5.24, 15.86], [-10.89, 4.19, 18.88], [-12.7, 3.14, 20.31], [-12.7, 5.24, 21.75], [-10.93, 4.19, 24.7], [-12.71, 3.14, 26.17], [-12.7, 5.25, 27.61], [-5.45, 1.04, 7.11], [-7.27, -0.01, 8.55], [-7.26, 2.09, 9.98], [-5.44, 1.05, 12.99], [-7.26, -0.0, 14.43], [-7.26, 2.1, 15.86], [-5.44, 1.05, 18.88], [-7.26, -0.0, 20.31], [-7.26, 2.1, 21.75], [-5.46, 1.05, 24.73], [-7.26, -0.0, 26.17], [-7.29, 2.12, 27.62], [-7.26, 4.18, 7.11], [-9.08, 3.13, 8.55], [-9.08, 5.23, 9.98], [-7.26, 4.19, 12.99], [-9.07, 3.14, 14.43], [-9.07, 5.24, 15.86], [-7.26, 4.19, 18.88], [-9.07, 3.14, 20.31], [-9.07, 5.24, 21.75], [-7.25, 4.2, 24.69], [-9.09, 3.14, 26.07], [-9.08, 5.24, 27.51], [-9.08, 7.33, 7.11], [-10.89, 6.27, 8.55], [-9.08, -1.06, 9.98], [-9.07, 7.33, 12.99], [-10.89, 6.29, 14.43], [-9.07, -1.05, 15.86], [-9.07, 7.33, 18.88], [-10.89, 6.29, 20.31], [-9.07, -1.05, 21.75], [-9.09, 7.36, 24.71], [-10.9, 6.3, 26.11], [-9.08, -1.06, 27.63], [-1.82, 1.04, 7.11], [-3.64, -0.01, 8.55], [-3.63, 2.09, 9.98], [-1.81, 1.05, 12.99], [-3.63, -0.0, 14.43], [-3.63, 2.1, 15.86], [-1.81, 1.05, 18.88], [-3.63, -0.0, 20.31], [-3.63, 2.1, 21.75], [-1.83, 1.05, 24.74], [-3.66, -0.01, 26.15], [-3.66, 2.1, 27.6], [-3.63, 4.18, 7.11], [-5.45, 3.13, 8.55], [-5.45, 5.23, 9.98], [-3.63, 4.19, 12.99], [-5.44, 3.14, 14.43], [-5.44, 5.24, 15.86], [-3.63, 4.19, 18.88], [-5.44, 3.14, 20.31], [-5.44, 5.24, 21.75], [-3.63, 4.19, 24.73], [-5.47, 3.16, 26.14], [-5.47, 5.24, 27.62], [-5.45, 7.33, 7.11], [-7.27, 6.27, 8.55], [-5.45, -1.06, 9.98], [-5.44, 7.33, 12.99], [-7.26, 6.29, 14.43], [-5.44, -1.05, 15.86], [-5.44, 7.33, 18.88], [-7.26, 6.29, 20.31], [-5.44, -1.05, 21.75], [-5.44, 7.34, 24.72], [-7.26, 6.31, 26.13], [-5.46, -1.06, 27.61], [-10.89, -2.1, 7.11], [-1.82, 9.42, 8.55], [-12.71, -1.06, 9.98], [-10.89, -2.1, 12.99], [0.0, 0.0, 14.43], [-12.7, -1.05, 15.86], [-10.89, -2.1, 18.88], [0.0, 0.0, 20.31], [-12.7, -1.05, 21.75], [-10.92, -2.08, 24.73], [-0.01, 0.0, 26.15], [-12.71, -1.06, 27.64], [-12.71, 1.04, 7.11], [-1.82, 3.13, 8.55], [-1.82, 5.23, 9.98], [-12.7, 1.05, 12.99], [-1.81, 3.14, 14.43], [-1.81, 5.24, 15.86], [-12.7, 1.05, 18.88], [-1.81, 3.14, 20.31], [-1.81, 5.24, 21.75], [-12.71, 1.05, 24.75], [-1.82, 3.14, 26.16], [-1.82, 5.24, 27.62], [-1.82, 7.33, 7.11], [-3.64, 6.27, 8.55], [-3.63, 8.38, 9.98], [-1.81, 7.33, 12.99], [-3.63, 6.29, 14.43], [-3.63, 8.38, 15.86], [-1.81, 7.33, 18.88], [-3.63, 6.29, 20.31], [-3.63, 8.38, 21.75], [-1.82, 7.33, 24.74], [-3.63, 6.28, 26.15], [-3.64, 8.37, 27.62], [-3.7, 2.46, 50.49], [-3.93, 0.05, 49.85], [-8.6, 6.14, 49.82], [-5.42, 6.49, 49.26], [-0.88, 0.04, 49.01], [-4.93, 3.45, 48.41], [-2.23, 6.55, 48.11], [-5.09, 0.64, 47.32], [-9.46, 7.07, 47.29], [-6.81, 7.45, 46.49], [-2.28, 1.17, 46.34], [-6.36, 4.44, 45.59], [-3.64, 7.6, 45.53], [-13.17, 4.59, 44.71], [-3.18, 4.59, 44.71], [-5.93, -1.25, 43.8], [-3.21, 1.89, 43.8], [-7.76, 5.48, 42.9], [-5.04, 8.63, 42.9], [-1.85, 8.79, 42.06], [-4.57, 5.65, 42.06], [-6.82, -0.48, 41.21], [-4.1, 2.66, 41.21], [-8.66, 6.25, 40.3], [-4.12, -0.04, 40.3], [-1.42, 0.41, 39.41], [-5.95, 6.7, 39.41], [-2.76, 6.86, 38.56], [-5.48, 3.72, 38.56], [-9.55, 7.02, 37.72], [-5.01, 0.73, 37.72], [-2.31, 1.18, 36.81], [-6.85, 7.46, 36.81], [-4.14, 7.91, 35.91], [-6.87, 4.77, 35.91], [-3.76, 4.95, 34.87], [-13.68, 5.02, 34.76], [-3.24, 1.94, 34.4], [-6.02, -1.2, 34.25], [-3.44, -0.79, 33.31], [-7.83, 5.65, 33.3], [-5.24, 6.1, 32.35], [-0.78, -0.16, 32.09], [-12.4, 6.7, 30.64], [-7.63, -0.0, 30.74], [-4.5, 0.42, 31.06], [-9.15, 6.36, 30.98], [-2.2, 1.04, 30.22], [-10.96, 5.6, 50.49], [-11.19, 3.19, 49.85], [-1.34, 3.0, 49.82], [-10.86, 0.2, 49.26], [-8.14, 3.19, 49.01], [-12.18, 6.6, 48.41], [-7.67, 0.26, 48.11], [-12.35, 3.79, 47.32], [-2.2, 3.92, 47.29], [-12.26, 1.16, 46.49], [-9.54, 4.31, 46.34], [-11.81, -1.85, 45.59], [-9.09, 1.32, 45.53], [-5.91, 1.45, 44.71], [-8.63, -1.69, 44.71], [-13.19, 1.89, 43.8], [-10.47, 5.04, 43.8], [-0.5, 2.34, 42.9], [-10.48, 2.34, 42.9], [-7.29, 2.5, 42.06], [-10.02, -0.64, 42.06], [-1.37, 5.81, 41.21], [-11.36, 5.81, 41.21], [-1.4, 3.11, 40.3], [-11.38, 3.11, 40.3], [-8.68, 3.55, 39.41], [-11.4, 0.41, 39.41], [-8.21, 0.57, 38.56], [-10.93, -2.57, 38.56], [-2.29, 3.88, 37.72], [-12.27, 3.88, 37.72], [-9.57, 4.32, 36.81], [-12.29, 1.18, 36.81], [-9.59, 1.62, 35.91], [-12.31, -1.52, 35.91], [-9.2, -1.33, 34.88], [-6.42, 1.85, 34.82], [-10.49, 5.1, 34.4], [-13.3, 1.96, 34.31], [-10.71, 2.34, 33.38], [-0.59, 2.53, 33.33], [-10.71, -0.17, 32.36], [-8.06, 2.88, 32.19], [-5.23, 3.52, 30.63], [-2.32, 6.41, 30.7], [-11.87, 3.61, 31.2], [-2.01, 3.39, 31.12], [-9.54, 3.96, 30.3]], "relaxed_positions_A": [[-9.08, 1.04, 7.11], [-10.89, -0.01, 8.55], [-10.89, 2.09, 9.98], [-9.07, 1.05, 12.99], [-10.89, 0.0, 14.43], [-10.89, 2.1, 15.86], [-9.07, 1.05, 18.88], [-10.89, 0.0, 20.31], [-10.89, 2.1, 21.75], [-9.08, 1.02, 24.73], [-10.9, 0.01, 26.19], [-10.88, 2.1, 27.61], [-10.89, 4.18, 7.11], [-12.71, 3.13, 8.55], [-12.71, 5.23, 9.98], [-10.89, 4.19, 12.99], [-12.7, 3.14, 14.43], [-12.7, 5.24, 15.86], [-10.89, 4.19, 18.88], [-12.7, 3.14, 20.31], [-12.7, 5.24, 21.75], [-10.93, 4.19, 24.71], [-12.72, 3.14, 26.19], [-12.71, 5.25, 27.62], [-5.45, 1.04, 7.11], [-7.27, -0.01, 8.55], [-7.26, 2.09, 9.98], [-5.44, 1.05, 12.99], [-7.26, 0.0, 14.43], [-7.26, 2.1, 15.86], [-5.44, 1.05, 18.88], [-7.26, 0.0, 20.31], [-7.26, 2.1, 21.75], [-5.46, 1.05, 24.73], [-7.26, -0.01, 26.18], [-7.29, 2.11, 27.62], [-7.26, 4.18, 7.11], [-9.08, 3.13, 8.55], [-9.08, 5.23, 9.98], [-7.26, 4.19, 12.99], [-9.07, 3.14, 14.43], [-9.07, 5.24, 15.86], [-7.26, 4.19, 18.88], [-9.07, 3.14, 20.31], [-9.07, 5.24, 21.75], [-7.25, 4.19, 24.7], [-9.09, 3.14, 26.09], [-9.09, 5.26, 27.52], [-9.08, 7.33, 7.11], [-10.89, 6.27, 8.55], [-9.08, -1.06, 9.98], [-9.07, 7.33, 12.99], [-10.89, 6.29, 14.43], [-9.07, -1.05, 15.86], [-9.07, 7.33, 18.88], [-10.89, 6.29, 20.31], [-9.07, -1.05, 21.75], [-9.09, 7.36, 24.71], [-10.91, 6.29, 26.11], [-9.09, -1.06, 27.63], [-1.82, 1.04, 7.11], [-3.64, -0.01, 8.55], [-3.63, 2.09, 9.98], [-1.81, 1.05, 12.99], [-3.63, 0.0, 14.43], [-3.63, 2.1, 15.86], [-1.81, 1.05, 18.88], [-3.63, 0.0, 20.31], [-3.63, 2.1, 21.75], [-1.83, 1.05, 24.74], [-3.66, -0.01, 26.15], [-3.66, 2.09, 27.61], [-3.63, 4.18, 7.11], [-5.45, 3.13, 8.55], [-5.45, 5.23, 9.98], [-3.63, 4.19, 12.99], [-5.44, 3.14, 14.43], [-5.44, 5.24, 15.86], [-3.63, 4.19, 18.88], [-5.44, 3.14, 20.31], [-5.44, 5.24, 21.75], [-3.63, 4.18, 24.73], [-5.47, 3.15, 26.15], [-5.47, 5.24, 27.62], [-5.45, 7.33, 7.11], [-7.27, 6.27, 8.55], [-5.45, -1.06, 9.98], [-5.44, 7.33, 12.99], [-7.26, 6.29, 14.43], [-5.44, -1.05, 15.86], [-5.44, 7.33, 18.88], [-7.26, 6.29, 20.31], [-5.44, -1.05, 21.75], [-5.44, 7.33, 24.72], [-7.27, 6.3, 26.14], [-5.45, -1.06, 27.61], [-10.89, -2.1, 7.11], [-1.82, 9.42, 8.55], [-12.71, -1.06, 9.98], [-10.89, -2.1, 12.99], [0.0, 0.0, 14.43], [-12.7, -1.05, 15.86], [-10.89, -2.1, 18.88], [0.0, 0.0, 20.31], [-12.7, -1.05, 21.75], [-10.91, -2.08, 24.72], [-0.01, -0.0, 26.15], [-12.72, -1.06, 27.63], [-12.71, 1.04, 7.11], [-1.82, 3.13, 8.55], [-1.82, 5.23, 9.98], [-12.7, 1.05, 12.99], [-1.81, 3.14, 14.43], [-1.81, 5.24, 15.86], [-12.7, 1.05, 18.88], [-1.81, 3.14, 20.31], [-1.81, 5.24, 21.75], [-12.71, 1.05, 24.75], [-1.82, 3.14, 26.18], [-1.83, 5.24, 27.63], [-1.82, 7.33, 7.11], [-3.64, 6.27, 8.55], [-3.63, 8.38, 9.98], [-1.81, 7.33, 12.99], [-3.63, 6.29, 14.43], [-3.63, 8.38, 15.86], [-1.81, 7.33, 18.88], [-3.63, 6.29, 20.31], [-3.63, 8.38, 21.75], [-1.82, 7.33, 24.73], [-3.64, 6.27, 26.16], [-3.64, 8.37, 27.6], [-3.78, 2.53, 50.48], [-4.01, 0.12, 49.84], [-8.68, 6.22, 49.81], [-5.49, 6.57, 49.25], [-0.96, 0.12, 49.0], [-5.0, 3.53, 48.4], [-2.31, 6.63, 48.1], [-5.17, 0.72, 47.31], [-9.53, 7.14, 47.28], [-6.89, 7.52, 46.48], [-2.36, 1.24, 46.33], [-6.44, 4.52, 45.58], [-3.72, 7.68, 45.52], [-13.24, 4.67, 44.7], [-3.26, 4.67, 44.7], [-6.01, -1.17, 43.79], [-3.28, 1.97, 43.79], [-7.84, 5.56, 42.89], [-5.12, 8.7, 42.89], [-1.93, 8.87, 42.05], [-4.65, 5.72, 42.05], [-6.9, -0.4, 41.2], [-4.17, 2.74, 41.2], [-8.74, 6.33, 40.29], [-4.2, 0.04, 40.29], [-1.49, 0.49, 39.4], [-6.03, 6.77, 39.4], [-2.84, 6.94, 38.55], [-5.56, 3.79, 38.55], [-9.62, 7.1, 37.71], [-5.09, 0.81, 37.71], [-2.39, 1.25, 36.8], [-6.93, 7.54, 36.8], [-4.22, 7.99, 35.9], [-6.94, 4.84, 35.9], [-3.79, 4.99, 34.95], [-13.72, 5.05, 34.87], [-3.29, 1.99, 34.36], [-6.08, -1.13, 34.16], [-3.47, -0.76, 33.32], [-7.85, 5.68, 33.32], [-5.26, 6.11, 32.43], [-0.77, -0.16, 32.15], [-12.31, 6.62, 30.85], [-7.6, -0.05, 31.08], [-4.47, 0.37, 30.98], [-9.1, 6.33, 30.9], [-2.13, 0.99, 30.24], [-11.04, 5.68, 50.48], [-11.27, 3.27, 49.84], [-1.42, 3.08, 49.81], [-10.94, 0.28, 49.25], [-8.22, 3.26, 49.0], [-12.26, 6.67, 48.4], [-7.75, 0.34, 48.1], [-12.43, 3.87, 47.31], [-2.27, 4.0, 47.28], [-12.33, 1.24, 46.48], [-9.62, 4.39, 46.33], [-11.89, -1.77, 45.58], [-9.16, 1.39, 45.52], [-5.98, 1.53, 44.7], [-8.71, -1.62, 44.7], [-13.27, 1.97, 43.79], [-10.54, 5.11, 43.79], [-0.58, 2.42, 42.89], [-10.56, 2.42, 42.89], [-7.37, 2.58, 42.05], [-10.09, -0.56, 42.05], [-1.45, 5.88, 41.2], [-11.43, 5.88, 41.2], [-1.48, 3.18, 40.29], [-11.46, 3.18, 40.29], [-8.75, 3.63, 39.4], [-11.48, 0.49, 39.4], [-8.28, 0.65, 38.55], [-11.01, -2.49, 38.55], [-2.36, 3.95, 37.71], [-12.35, 3.95, 37.71], [-9.65, 4.4, 36.8], [-12.37, 1.25, 36.8], [-9.67, 1.7, 35.9], [-12.39, -1.44, 35.9], [-9.23, -1.29, 34.97], [-6.46, 1.88, 34.92], [-10.54, 5.14, 34.35], [-13.35, 2.02, 34.23], [-10.75, 2.38, 33.38], [-0.61, 2.57, 33.34], [-10.71, -0.17, 32.43], [-8.04, 2.89, 32.27], [-5.16, 3.46, 30.82], [-2.26, 6.37, 30.97], [-11.8, 3.54, 31.07], [-1.97, 3.36, 31.04], [-9.43, 3.9, 30.3]], "largest_force_eV_per_A": 0.063}, "notes_on_the_results": {"warnings": ["KBiS₂'s bare levels, and so the dipole, are those of its partly filled plane, and may be far from a real surface's. So may the line-up, where the crystals hardly bond.", "The comparison with measurements had no search of the whole zone, and took every spin–orbit shift from r²SCAN, so it doesn't test how the edges of KBiS₂ are found here."]}, "run_times": ["structure search with the learned potential PET-MAD and D3 (228 atoms): 305 s on 16 vCPUs (AMD EPYC).", "r²SCAN+rVV10 potentials and edges of a bulk crystal in our DFT code, 2 runs (3 to 4 atoms): 5 s each on 16 vCPUs (AMD EPYC).", "HSE06 band edges of a bulk crystal in our DFT code, 2 runs (3 to 4 atoms): 7 to 8 s each on 16 vCPUs (AMD EPYC).", "r²SCAN+rVV10 relaxation of a slab in our DFT code, 3 runs (96 to 228 atoms): 57 to 1,949 s each on 16 vCPUs (AMD EPYC, Intel Xeon).", "r²SCAN+rVV10 single point of a slab in our DFT code, 3 runs (96 to 228 atoms): 39 to 654 s each on 16 vCPUs (AMD EPYC, Intel Xeon).", "HSE06 band edges of HfS₂, at listed points and over the zone, in our DFT code (3 atoms): 14 s on 16 vCPUs (AMD EPYC).", "HSE06 band edges of KBiS₂, at listed points and over the zone, in our DFT code (4 atoms): 15 s on 16 vCPUs (AMD EPYC).", "HSE06 band edges of KBiS₂ over the zone, without and with spin–orbit coupling, each started from r²SCAN, in our DFT code (4 atoms): 42 s on 16 vCPUs (Intel Xeon)."]}